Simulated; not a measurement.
{"material": "P6₃mc ZnO(11-20) on P-4m2 AlInP₂(112) [zincblende (110)]", "family": "junctions of semiconductors and insulators", "design": {"substrate": "AlInP2", "film": "ZnO", "fit": 1}, "method": "One abrupt interface between two stoichiometric slabs in vacuum, at 0 K, with the film strained to the substrate. Indices are on the axes of each space group's standard setting. Each crystal was relaxed beforehand in r²SCAN+rVV10 in VASP. The learned potential PET-MAD ranked its faces and endings, and with D3 chose the arrangement, and but for magnetic metals and some other magnets set the film's thinning and inner displacements and each slab's far face, which DFT holds as they are. r²SCAN+rVV10 in our DFT code (PAW, 480 eV, dipole correction) relaxed up to 6 Å on each side of the interface, and the same atoms of each slab alone, for up to three pairs of endings. The values are those of the pair with the highest work of separation less the cost of its two cuts, which is the potential's less what the bare slabs gain in DFT. Band edges are those of the unstrained bulk crystals in HSE06, plus any spin–orbit shift from r²SCAN in VASP, lined up by the atoms' potentials in each slab's middle, and followed to the interface along any field there.", "check_against_measurements": {"summary": "The valence offsets were compared with published measurements on 103 pairs, whatever face was measured, and the conduction offsets on 40, many of them derived from measured gaps. They were 0.91 and 0.93 eV off (root mean square). Half of the valence offsets were within 0.38 eV, but 19 missed by over 1 eV, and the worst by 3.9 eV. Sorted afterwards, those with a face that is said to be made neutral by a partly filled plane, or with a warning of a field, did no better than predicting no change, and those with a gap of over 6 eV were about 1.2 eV off. The work and the dipole are unchecked. About a fifth of the library was added after this comparison: most of its magnets, ordered alloys and semimetals, every crystal of over 24 atoms, and those with Pr, Nd or a noble gas.", "properties": {"valence offset": {"bar": "missed, with a mean error in a change of 0.92 eV, against a bar of 0.35 and 1.76 for predicting no change", "least_change_taken_as_resolved": "0.95 eV"}, "conduction offset": {"bar": "missed, with a mean error in a change of 0.70 eV, against a bar of 0.35 and 1.42 for predicting no change", "least_change_taken_as_resolved": "0.95 eV"}}}, "warnings": ["AlInP₂ is a small ordered cell, which stands for a crystal whose mixed atoms are usually disordered. Its gap and band edges may differ from a random one's by a few tenths of an eV.", "Nothing tests how far the two crystals would react in time, or whether this interface could be grown. Other faces, endings or oxygen contents can give very different values."], "substrate": {"formula": "AlInP2", "space_group": "P-4m2", "lattice_lengths_A": [4.0, 4.0, 5.688], "face": "(112)", "cells_in_the_ending": 1, "outer_planes_before_relaxing": "AlInP₂, AlInP₂ at 2.1 Å", "on_the_relaxed_bare_face": "each element's outermost atom lies at a depth of 0.0 Å for P, 0.7 Å for In and 0.8 Å for Al", "hse06_gap_eV": 2.19, "r2scan_rvv10_gap_without_spin_orbit_coupling_eV": 1.84, "spin_orbit_coupling_included": true, "bare_ionisation_energy_eV": 5.84, "bare_electron_affinity_eV": 3.65}, "film": {"formula": "ZnO", "space_group": "P6_3mc", "lattice_lengths_A": [3.232, 3.232, 5.202], "face": "(11-20)", "cells_in_the_ending": 1, "outer_planes_before_relaxing": "Zn₂O₂, Zn₂O₂ at 1.6 Å", "on_the_relaxed_bare_face": "each element's outermost atom lies at a depth of 0.0 Å for O and 0.2 Å for Zn", "note": "The lattice lengths are the unstrained crystal's, and the bare levels the strained film's.", "hse06_gap_eV": 2.52, "r2scan_rvv10_gap_without_spin_orbit_coupling_eV": 1.19, "spin_orbit_coupling_included": true, "bare_ionisation_energy_eV": 7.16, "bare_electron_affinity_eV": 4.64}, "fit": "3 cells of ZnO(11-20) on 2 of AlInP₂(112), with [1-100] along [1-10], in 90.7 Å² and 240 atoms; the film is strained by +2.8% and +1.0% in the plane and −1.9% along its normal", "values": {"valence_offset_eV": -1.31, "conduction_offset_eV": -0.97, "work_of_separation_J_per_m2": 1.2, "shortest_distance_across_A": 1.68, "interface_dipole_eV": 0.02, "alignment": "staggered (type II), with the lower conduction edge in ZnO and the higher valence edge in AlInP₂"}, "standard_errors": {}, "definitions": {"valence_offset_eV": "The film's valence edge less the substrate's.", "conduction_offset_eV": "The film's conduction edge less the substrate's.", "work_of_separation_J_per_m2": "The energy to part the interface into two relaxed slabs, with the film still strained.", "shortest_distance_across_A": "The shortest distance between an atom of the substrate and one of the film.", "interface_dipole_eV": "How far joining raises the film's levels against the substrate's, from where a common vacuum level puts them."}, "search": ["the learned potential PET-MAD, with D3's dispersion, relaxed 32 placings, and has a work of separation of 1.22 J/m² for this one", "AlInP₂ ends, before relaxing and in one cell of its face, in AlInP₂, AlInP₂ at 2.1 Å", "ZnO ends, before relaxing and in one cell of its face, in Zn₂O₂, Zn₂O₂ at 1.6 Å", "AlInP₂'s indices are on its ordered cell's axes, and its (112) is the (110) face of its parent zincblende"], "other_endings": [], "bonding": "shortest distance across 1.68 Å (O–P, the film's atom first); contacts within 1.17 times their covalent radii and 0.7 Å of both atoms' shortest: O–P 1.1 per nm² at 1.68 Å, O–Al 2.2 per nm² at 1.79–1.80 Å, O–In 1.1 per nm² at 2.16 Å, Zn–P 4.4 per nm² at 2.27–2.54 Å, Zn–In 1.1 per nm² at 2.43 Å", "structure": {"cell_A": [[5.656, 0.0, 0.0], [0.0, 16.043, 0.0], [0.0, 0.0, 51.84]], "symbols": "P In Al P P In Al P P In Al P P In Al P P In Al P P In Al P P In Al P P In Al P P In Al P P In Al P P In Al P P In Al P P In Al P P In Al P P In Al P P In Al P P In Al P P In Al P Zn Zn O O Zn Zn O O Zn Zn O O Zn Zn O O Zn Zn O O Zn Zn O O Zn Zn O O Zn Zn O O Zn Zn O O Zn Zn O O Zn Zn O O Zn Zn O O Zn Zn O O Zn Zn O O Zn Zn O O Zn Zn O O Zn Zn O O Zn Zn O O Zn Zn O O Zn Zn O O Zn Zn O O Zn Zn O O Zn Zn O O Zn Zn O O Zn Zn O O Zn Zn O O Zn Zn O O Zn Zn O O Zn Zn O O Zn Zn O O Zn Zn O O Zn Zn O O Zn Zn O O Zn Zn O O Zn Zn O O Zn Zn O O Zn Zn O O Zn Zn O O Zn Zn O O Zn Zn O O Zn Zn O O Zn Zn O O", "substrate_atoms": 72, "positions_from_the_learned_potential_A": [[4.18, 5.84, 6.59], [5.26, 7.99, 7.27], [5.23, 3.91, 7.32], [3.98, 2.04, 6.76], [1.39, 3.85, 8.8], [2.83, 5.94, 8.77], [2.82, 1.95, 8.82], [1.42, 0.02, 8.99], [4.22, 1.86, 10.77], [5.63, 3.96, 10.91], [5.64, 7.96, 10.9], [4.2, 6.05, 10.94], [1.41, 7.88, 12.8], [2.83, 1.95, 12.89], [2.83, 5.96, 12.89], [1.41, 4.05, 12.98], [4.24, 5.88, 14.8], [5.66, 7.98, 14.89], [-0.0, 3.97, 14.89], [4.24, 2.05, 14.98], [1.41, 3.89, 16.81], [2.83, 5.98, 16.9], [2.83, 1.97, 16.9], [1.41, 0.06, 16.99], [4.23, 1.85, 18.86], [5.65, 3.93, 18.91], [5.61, 7.99, 18.84], [4.25, 6.05, 18.94], [1.27, 7.91, 20.76], [3.0, 2.04, 21.11], [2.7, 6.02, 20.73], [1.43, 4.05, 21.0], [3.95, 5.88, 22.64], [0.07, 15.91, 22.91], [0.05, 4.46, 22.88], [4.59, 2.06, 23.19], [4.18, 13.87, 6.59], [5.26, 16.01, 7.27], [5.23, 11.93, 7.32], [3.98, 10.06, 6.76], [1.39, 11.87, 8.8], [2.83, 13.96, 8.77], [2.82, 9.97, 8.82], [1.42, 8.04, 8.99], [4.22, 9.88, 10.77], [5.63, 11.98, 10.91], [5.64, 15.98, 10.9], [4.2, 14.07, 10.94], [1.41, 15.9, 12.8], [2.83, 9.97, 12.89], [2.83, 13.98, 12.89], [1.41, 12.07, 12.98], [4.24, 13.9, 14.8], [5.66, 16.0, 14.89], [-0.0, 11.99, 14.89], [4.24, 10.07, 14.98], [1.41, 11.91, 16.81], [2.83, 14.0, 16.9], [2.83, 9.99, 16.9], [1.41, 8.08, 16.99], [4.23, 9.92, 18.76], [5.64, 12.02, 18.89], [0.07, 16.03, 18.96], [4.27, 14.13, 19.04], [1.56, 15.92, 20.89], [2.7, 9.98, 20.75], [2.91, 13.97, 20.99], [1.42, 12.14, 20.97], [4.24, 13.75, 23.05], [5.33, 7.97, 22.79], [0.09, 11.84, 22.87], [4.15, 10.18, 22.76], [5.52, 11.33, 45.01], [4.11, 8.66, 45.0], [0.1, 7.81, 45.24], [3.87, 10.48, 45.25], [2.87, 11.19, 43.74], [1.1, 8.52, 43.74], [2.94, 7.83, 43.69], [1.04, 10.5, 43.69], [0.07, 11.2, 42.08], [3.9, 8.53, 42.08], [0.1, 7.84, 42.11], [3.88, 10.52, 42.11], [2.92, 11.19, 40.53], [1.05, 8.51, 40.52], [2.91, 7.83, 40.52], [1.06, 10.51, 40.53], [0.09, 11.19, 38.94], [3.88, 8.51, 38.94], [0.09, 7.83, 38.94], [3.89, 10.51, 38.94], [2.92, 11.19, 37.35], [1.05, 8.51, 37.35], [2.91, 7.83, 37.35], [1.06, 10.51, 37.36], [0.09, 11.19, 35.77], [3.88, 8.51, 35.77], [0.09, 7.83, 35.77], [3.89, 10.51, 35.77], [2.92, 11.19, 34.18], [1.05, 8.51, 34.18], [2.91, 7.83, 34.18], [1.06, 10.51, 34.18], [0.09, 11.19, 32.6], [3.88, 8.51, 32.6], [0.09, 7.83, 32.6], [3.89, 10.51, 32.6], [2.92, 11.19, 31.01], [1.05, 8.51, 31.01], [2.91, 7.83, 31.01], [1.06, 10.51, 31.01], [0.1, 11.16, 29.41], [3.89, 8.53, 29.47], [0.08, 7.84, 29.45], [3.88, 10.54, 29.39], [2.91, 11.19, 27.82], [1.04, 8.52, 27.89], [2.88, 7.87, 27.94], [1.03, 10.53, 27.72], [0.03, 11.3, 26.21], [3.85, 8.52, 26.32], [5.64, 7.73, 26.44], [3.86, 10.57, 26.17], [2.92, 11.0, 24.5], [1.0, 8.12, 24.84], [2.77, 7.67, 25.04], [1.06, 11.68, 24.38], [5.52, 5.98, 45.01], [4.11, 3.31, 45.0], [0.1, 2.46, 45.24], [3.87, 5.14, 45.25], [2.87, 5.84, 43.74], [1.1, 3.17, 43.74], [2.94, 2.48, 43.69], [1.04, 5.16, 43.69], [0.07, 5.85, 42.08], [3.9, 3.18, 42.08], [0.1, 2.49, 42.11], [3.88, 5.17, 42.11], [2.92, 5.84, 40.53], [1.05, 3.17, 40.52], [2.91, 2.48, 40.52], [1.06, 5.16, 40.53], [0.09, 5.84, 38.94], [3.88, 3.17, 38.94], [0.09, 2.48, 38.94], [3.89, 5.16, 38.94], [2.92, 5.84, 37.35], [1.05, 3.17, 37.35], [2.91, 2.48, 37.35], [1.06, 5.16, 37.36], [0.09, 5.84, 35.77], [3.88, 3.17, 35.77], [0.09, 2.48, 35.77], [3.89, 5.16, 35.77], [2.92, 5.84, 34.18], [1.05, 3.17, 34.18], [2.91, 2.48, 34.18], [1.06, 5.16, 34.18], [0.09, 5.84, 32.6], [3.88, 3.17, 32.6], [0.09, 2.48, 32.6], [3.89, 5.16, 32.6], [2.92, 5.84, 31.01], [1.05, 3.17, 31.01], [2.91, 2.48, 31.01], [1.06, 5.16, 31.01], [0.08, 5.84, 29.42], [3.87, 3.22, 29.48], [0.03, 2.48, 29.49], [3.87, 5.2, 29.39], [2.85, 5.89, 27.84], [0.96, 3.15, 27.9], [2.79, 2.48, 28.03], [1.0, 5.15, 27.78], [5.59, 5.74, 26.23], [3.61, 3.17, 26.38], [5.42, 2.4, 26.51], [3.75, 5.11, 26.23], [2.79, 5.76, 24.63], [0.61, 2.95, 24.88], [2.33, 2.4, 25.2], [0.82, 4.93, 24.46], [5.52, 0.64, 45.01], [4.11, 14.01, 45.0], [0.1, 13.16, 45.24], [3.87, 15.83, 45.25], [2.87, 0.5, 43.74], [1.1, 13.87, 43.74], [2.94, 13.18, 43.69], [1.04, 15.85, 43.69], [0.07, 0.5, 42.08], [3.9, 13.87, 42.08], [0.1, 13.19, 42.11], [3.88, 15.86, 42.11], [2.92, 0.49, 40.53], [1.05, 13.86, 40.52], [2.91, 13.18, 40.52], [1.06, 15.85, 40.53], [0.09, 0.49, 38.94], [3.88, 13.86, 38.94], [0.09, 13.18, 38.94], [3.89, 15.85, 38.94], [2.92, 0.49, 37.35], [1.05, 13.86, 37.35], [2.91, 13.18, 37.35], [1.06, 15.85, 37.36], [0.09, 0.49, 35.77], [3.88, 13.86, 35.77], [0.09, 13.18, 35.77], [3.89, 15.85, 35.77], [2.92, 0.49, 34.18], [1.05, 13.86, 34.18], [2.91, 13.18, 34.18], [1.06, 15.85, 34.18], [0.09, 0.49, 32.6], [3.88, 13.86, 32.6], [0.09, 13.18, 32.6], [3.89, 15.85, 32.6], [2.92, 0.49, 31.01], [1.05, 13.86, 31.01], [2.91, 13.18, 31.01], [1.06, 15.85, 31.01], [0.09, 0.51, 29.45], [3.9, 13.85, 29.45], [0.1, 13.16, 29.43], [3.9, 15.83, 29.42], [2.96, 0.54, 27.86], [1.12, 13.91, 27.95], [2.96, 13.19, 27.77], [1.1, 15.87, 27.86], [0.17, 0.47, 26.27], [4.01, 13.97, 26.32], [0.16, 13.28, 26.34], [3.94, 15.9, 26.21], [3.02, 0.73, 24.7], [1.36, 13.74, 24.88], [3.34, 13.38, 24.41], [1.27, 15.68, 24.68]], "relaxed_positions_A": [[4.18, 5.84, 6.59], [5.26, 7.99, 7.27], [5.23, 3.91, 7.32], [3.98, 2.04, 6.76], [1.39, 3.85, 8.8], [2.83, 5.94, 8.77], [2.82, 1.95, 8.82], [1.42, 0.02, 8.99], [4.22, 1.86, 10.77], [5.63, 3.96, 10.91], [5.64, 7.96, 10.9], [4.2, 6.05, 10.94], [1.41, 7.88, 12.8], [2.83, 1.95, 12.89], [2.83, 5.96, 12.89], [1.41, 4.05, 12.98], [4.24, 5.88, 14.8], [5.66, 7.98, 14.89], [0.0, 3.97, 14.89], [4.24, 2.05, 14.98], [1.41, 3.89, 16.81], [2.83, 5.98, 16.9], [2.83, 1.97, 16.9], [1.41, 0.06, 16.99], [4.22, 1.85, 18.87], [5.65, 3.93, 18.92], [5.61, 7.99, 18.85], [4.25, 6.05, 18.94], [1.25, 7.91, 20.78], [2.99, 2.03, 21.11], [2.71, 6.03, 20.74], [1.43, 4.06, 21.01], [3.95, 5.89, 22.66], [0.05, 15.93, 22.92], [0.08, 4.5, 22.9], [4.54, 2.07, 23.22], [4.18, 13.87, 6.59], [5.26, 16.01, 7.27], [5.23, 11.93, 7.32], [3.98, 10.06, 6.76], [1.39, 11.87, 8.8], [2.83, 13.96, 8.77], [2.82, 9.97, 8.82], [1.42, 8.04, 8.99], [4.22, 9.88, 10.77], [5.63, 11.98, 10.91], [5.64, 15.98, 10.9], [4.2, 14.07, 10.94], [1.41, 15.9, 12.8], [2.83, 9.97, 12.89], [2.83, 13.98, 12.89], [1.41, 12.07, 12.98], [4.24, 13.9, 14.8], [5.66, 16.0, 14.89], [0.0, 11.99, 14.89], [4.24, 10.07, 14.98], [1.41, 11.91, 16.81], [2.83, 14.0, 16.9], [2.83, 9.99, 16.9], [1.41, 8.08, 16.99], [4.23, 9.92, 18.77], [5.62, 12.02, 18.88], [0.07, 16.03, 18.96], [4.27, 14.13, 19.03], [1.55, 15.92, 20.9], [2.68, 9.98, 20.75], [2.9, 13.97, 20.98], [1.4, 12.15, 20.96], [4.26, 13.73, 23.05], [5.35, 7.99, 22.87], [0.09, 11.79, 22.88], [4.12, 10.17, 22.75], [5.54, 11.36, 45.03], [4.14, 8.68, 45.02], [0.13, 7.83, 45.27], [3.89, 10.51, 45.27], [2.9, 11.22, 43.76], [1.12, 8.54, 43.76], [2.96, 7.85, 43.71], [1.06, 10.53, 43.71], [0.1, 11.22, 42.1], [3.92, 8.55, 42.1], [0.12, 7.87, 42.13], [3.9, 10.54, 42.13], [2.94, 11.21, 40.55], [1.08, 8.54, 40.55], [2.94, 7.86, 40.55], [1.08, 10.53, 40.55], [0.11, 11.21, 38.96], [3.9, 8.54, 38.96], [0.11, 7.86, 38.96], [3.91, 10.53, 38.96], [2.94, 11.21, 37.38], [1.08, 8.54, 37.38], [2.94, 7.86, 37.37], [1.08, 10.53, 37.38], [0.11, 11.21, 35.79], [3.9, 8.54, 35.79], [0.11, 7.86, 35.79], [3.91, 10.53, 35.79], [2.94, 11.21, 34.21], [1.08, 8.54, 34.2], [2.94, 7.86, 34.2], [1.08, 10.53, 34.21], [0.11, 11.21, 32.62], [3.9, 8.54, 32.62], [0.11, 7.86, 32.62], [3.91, 10.53, 32.62], [2.94, 11.21, 31.04], [1.08, 8.54, 31.03], [2.94, 7.86, 31.03], [1.08, 10.53, 31.04], [0.13, 11.18, 29.42], [3.93, 8.55, 29.5], [0.1, 7.85, 29.49], [3.9, 10.56, 29.42], [2.92, 11.2, 27.83], [1.08, 8.52, 27.91], [2.92, 7.88, 27.99], [1.04, 10.54, 27.74], [0.05, 11.29, 26.21], [3.91, 8.52, 26.37], [5.68, 7.71, 26.49], [3.87, 10.57, 26.19], [2.91, 10.95, 24.51], [1.07, 8.13, 24.87], [2.8, 7.62, 25.15], [1.06, 11.66, 24.39], [5.54, 6.01, 45.03], [4.14, 3.34, 45.02], [0.13, 2.49, 45.27], [3.89, 5.16, 45.27], [2.9, 5.87, 43.76], [1.12, 3.2, 43.76], [2.96, 2.51, 43.71], [1.06, 5.18, 43.71], [0.1, 5.88, 42.1], [3.92, 3.2, 42.1], [0.12, 2.52, 42.13], [3.9, 5.19, 42.13], [2.94, 5.86, 40.55], [1.08, 3.19, 40.55], [2.94, 2.51, 40.55], [1.08, 5.18, 40.55], [0.11, 5.86, 38.96], [3.9, 3.19, 38.96], [0.11, 2.51, 38.96], [3.91, 5.18, 38.96], [2.94, 5.86, 37.38], [1.08, 3.19, 37.38], [2.94, 2.51, 37.37], [1.08, 5.18, 37.38], [0.11, 5.86, 35.79], [3.9, 3.19, 35.79], [0.11, 2.51, 35.79], [3.91, 5.18, 35.79], [2.94, 5.86, 34.21], [1.08, 3.19, 34.2], [2.94, 2.51, 34.2], [1.08, 5.18, 34.21], [0.11, 5.86, 32.62], [3.9, 3.19, 32.62], [0.11, 2.51, 32.62], [3.91, 5.18, 32.62], [2.94, 5.86, 31.04], [1.08, 3.19, 31.03], [2.94, 2.51, 31.03], [1.08, 5.18, 31.04], [0.11, 5.86, 29.43], [3.89, 3.24, 29.49], [0.05, 2.5, 29.52], [3.89, 5.22, 29.42], [2.88, 5.9, 27.84], [0.97, 3.15, 27.91], [2.79, 2.47, 28.08], [1.02, 5.14, 27.8], [5.62, 5.74, 26.23], [3.6, 3.15, 26.4], [5.4, 2.39, 26.55], [3.77, 5.09, 26.26], [2.81, 5.75, 24.66], [0.58, 2.93, 24.9], [2.27, 2.32, 25.32], [0.83, 4.89, 24.48], [5.54, 0.66, 45.03], [4.14, 14.03, 45.02], [0.13, 13.18, 45.27], [3.89, 15.86, 45.27], [2.9, 0.52, 43.76], [1.12, 13.89, 43.76], [2.96, 13.2, 43.71], [1.06, 15.88, 43.71], [0.1, 0.53, 42.1], [3.92, 13.9, 42.1], [0.12, 13.21, 42.13], [3.9, 15.89, 42.13], [2.94, 0.52, 40.55], [1.08, 13.89, 40.55], [2.94, 13.2, 40.55], [1.08, 15.88, 40.55], [0.11, 0.52, 38.96], [3.9, 13.89, 38.96], [0.11, 13.2, 38.96], [3.91, 15.88, 38.96], [2.94, 0.52, 37.38], [1.08, 13.89, 37.38], [2.94, 13.2, 37.37], [1.08, 15.88, 37.38], [0.11, 0.52, 35.79], [3.9, 13.89, 35.79], [0.11, 13.2, 35.79], [3.91, 15.88, 35.79], [2.94, 0.52, 34.21], [1.08, 13.89, 34.2], [2.94, 13.2, 34.2], [1.08, 15.88, 34.21], [0.11, 0.52, 32.62], [3.9, 13.89, 32.62], [0.11, 13.2, 32.62], [3.91, 15.88, 32.62], [2.94, 0.52, 31.04], [1.08, 13.89, 31.03], [2.94, 13.2, 31.03], [1.08, 15.88, 31.04], [0.11, 0.53, 29.46], [3.92, 13.87, 29.45], [0.12, 13.17, 29.46], [3.92, 15.84, 29.44], [2.98, 0.54, 27.86], [1.14, 13.92, 27.96], [2.98, 13.2, 27.78], [1.12, 15.87, 27.88], [0.2, 0.47, 26.28], [4.02, 13.96, 26.32], [0.18, 13.27, 26.36], [3.95, 15.88, 26.23], [3.02, 0.71, 24.71], [1.35, 13.72, 24.86], [3.34, 13.4, 24.41], [1.27, 15.66, 24.68]], "largest_force_eV_per_A": 0.024}, "run_times": ["structure search with the learned potential PET-MAD and D3 (240 atoms): 382 s on 16 vCPUs (Intel Xeon).", "r²SCAN+rVV10 potentials and edges of a bulk crystal in our DFT code, 2 runs (4 atoms): 4 to 5 s each on 16 vCPUs (AMD EPYC).", "HSE06 band edges of a bulk crystal in our DFT code, 2 runs (4 atoms): 7 to 13 s each on 16 vCPUs (AMD EPYC, Intel Xeon).", "r²SCAN+rVV10 relaxation of a slab in our DFT code, 3 runs (72 to 240 atoms): 49 to 1,119 s each on 16 vCPUs (AMD EPYC).", "r²SCAN+rVV10 single point of a slab in our DFT code, 3 runs (72 to 240 atoms): 143 to 268 s each on 16 vCPUs (AMD EPYC)."]}